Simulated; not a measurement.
{"property": "how strain changes a point defect's energies", "host": "wurtzite GaN", "formula": "GaN", "defect": "Mn on a site of Ga paired with an interstitial F", "symbol": "Mn_Ga–F_i", "method": "Plane-wave PAW DFT, in a supercell of 300 sites with one k-point at Γ, Gaussian smearing of 0.01 eV and no symmetry, at 0 K and without vibrations, dispersion or spin–orbit coupling. Each charge starts from its own lowest site, structure and spin, which a search of many sites, rebonded shapes and random moves had found in r²SCAN and HSE06, without strain and with an older build. HSE06 relaxed the atoms to 0.005 eV/Å without strain, and to 0.01 at each strain of the series. DD-r²SCAN and r²SCAN each moved the atoms again, without strain. Each method has its own lattice and elastic constants, and its cutoff's middle is 510 eV in HSE06, 570 eV in DD-r²SCAN and 570 eV in r²SCAN. DD-r²SCAN is a dielectric-dependent global hybrid on r²SCAN, whose 18.4% of exact exchange is the inverse of r²SCAN's optical permittivity. G₀W₀ gives only the slope of the host's gap, on r²SCAN's orbitals and lattice and among 6×6×2 k-points, and warned that its gap or screening isn't converged. Each relaxed cell was searched for lower electronic states, with an open shell's net spin held. A strained one starts from the unstrained structure and magnetic order, so another form may come lower under strain. Dipoles come from the stress less the perfect supercell's, averaged over the defect's own symmetry. Charged formation energies have Kumagai and Oba's correction, with r²SCAN's static permittivity and its slope in the strain. Their dipoles take the band edge's own slope, in place of the program's estimated offset.", "known_error": "Against measurements, and as a share of their mean size, HSE06 missed the volumes of 12 dopants in Si, Ge, GaAs and diamond by 20% on average, the pressure shifts of 16 levels in Si, Ge, GaAs and InP by 19%, and the traceless dipoles of 6 defects in Si and diamond by 26%, with every clear sign right. Most of those levels' shifts are largely the band's own. No other host was checked, and so no oxide or nitride.", "definitions": "Strain and stress are positive in tension. The conventional cell's a lies along x and its b in the plane of x and y, and tensors are listed as xx, yy, zz, yz, xz and xy. The elastic dipole is minus the formation energy's slope in the strain, with the atoms' chemical potentials fixed. The relaxation volume is that energy's slope in the pressure, where 1 Å³ is 6.24 meV/GPa. It's the crystal's change of volume at a fixed number of sites. An atom's listed neighbours are only its nearest, and may leave out bonds that are over about a tenth longer. A charged defect's values depend on where its electrons go, and have the Fermi level tied to the valence band's top unless they name the conduction band. Where a strain splits either edge, dipoles and slopes take its mean, while the series takes the highest valence state and the lowest conduction one. Under biaxial strain the crystal is a film on the named plane with a free face, and under uniaxial stress a bar along the named direction with free sides, both by linear elasticity. Slopes are for the printed orientation under each equivalent plane or direction. The series takes at each sign the one that lowers the energy most, as if the defect could turn. Each charge is oriented and turned by itself, so the difference of two charges' printed slopes needn't be a level's. The values hold only for the printed form and its copies under the host's symmetry. Any form on an unlike site or along an unlike bond (basal instead of along c, or the reverse) wasn't strained, though it can lie close in energy and have slopes of the other sign.", "notes": ["By the search it can also take the charge -2 and +2, at which it wasn't strained."], "host_crystal": {"space_group": "P6_3mc", "a_b_c_Å": {"HSE06": [3.185, 3.185, 5.178], "DD-r²SCAN": [3.171, 3.171, 5.157], "r²SCAN": [3.184, 3.184, 5.184]}, "volume_per_atom_Å3": {"HSE06": 11.37, "DD-r²SCAN": 11.23, "r²SCAN": 11.38}, "bulk_modulus_GPa": {"HSE06": 199, "DD-r²SCAN": 209, "r²SCAN": 196}, "elastic_constants_in_HSE06_GPa": {"C11": 368, "C12": 134, "C13": 96, "C33": 402, "C44": 101, "C66": 117}, "band_gap_eV": {"HSE06": 3.22, "DD-r²SCAN": 3.81, "r²SCAN": 2.37}, "gap_under_pressure_meV_per_GPa": {"HSE06": 38.6, "DD-r²SCAN": 37.6, "r²SCAN": 35.7, "G₀W₀": 46.2}, "dipole_to_add_per_unit_charge_for_the_conduction_band_in_HSE06_eV": [5.9, 5.9, 11.2, 0.0, 0.0, 0.0]}, "states": [{"charge": 1, "net_spin_μB": 2, "structure_in_HSE06": {"point_group_within_0.04_Å": "m", "in_words": "One Mn has 1 F at 1.84 Å and 4 N at 1.87 to 1.91 Å, and lies on a site of Ga, which in the perfect crystal has 4 neighbours at a mean 1.95 Å. One F lies between the sites, with 1 Mn at 1.84 Å and 2 Ga at 2.03 Å. The largest moments, in μB, are 2.58 on Mn, -0.16 on N, -0.16 on N and -0.16 on N.", "nearest_atoms_Å": ["Mn 0.00 0.85 -0.35", "F 0.00 -0.85 0.35", "N 0.00 2.61 -0.96", "N 1.59 0.08 -1.05", "N -1.59 0.08 -1.05", "N 0.00 1.04 1.54", "Ga -1.58 -1.90 -0.36", "Ga 1.58 -1.90 -0.36"]}, "Bader_charges_and_volumes_in_HSE06": "Mn +1.75 e and 7.9 Å³; F -0.78 e and 7.8 Å³; the perfect host's Ga +1.69 e and 9.1 Å³; the perfect host's N -1.69 e and 13.7 Å³", "elastic_dipole_eV": {"HSE06": [8.1, 9.8, 4.9, 0.0, 0.0, 0.0], "DD-r²SCAN": [9.0, 10.7, 5.9, 0.0, 0.0, 0.0], "r²SCAN": [8.1, 9.9, 4.8, -0.2, 0.0, 0.0]}, "relaxation_volume_Å3": {"HSE06": 6.1, "DD-r²SCAN": 6.5, "r²SCAN": 6.2}, "relaxation_volume_with_the_Fermi_level_at_the_conduction_band_Å3": {"HSE06": 12.3, "DD-r²SCAN": 12.6, "r²SCAN": 11.9}, "slopes_of_the_formation_energy": {"meV_per_%_of_biaxial_strain": {"(0 0 1)": {"HSE06": -155, "DD-r²SCAN": -169, "r²SCAN": -157}}, "meV_per_%_of_strain_under_uniaxial_stress": {"[1 0 0]": {"HSE06": -42, "DD-r²SCAN": -45, "r²SCAN": -41}, "[1 1 0], [0 1 0]": {"HSE06": -58, "DD-r²SCAN": -63, "r²SCAN": -59}}}}, {"charge": 0, "net_spin_μB": 3, "structure_in_HSE06": {"point_group_within_0.04_Å": "m", "in_words": "One Mn has 1 F at 1.81 Å and 4 N at 1.92 to 2.02 Å, and lies on a site of Ga, which in the perfect crystal has 4 neighbours at a mean 1.95 Å. One F lies between the sites, with 1 Mn at 1.81 Å and 2 Ga at 2.04 Å. The largest moments, in μB, are 3.12 on Mn, -0.11 on N and -0.11 on N.", "nearest_atoms_Å": ["Mn 0.00 0.83 -0.35", "F 0.00 -0.83 0.35", "N 0.00 2.64 -0.99", "N 1.62 0.02 -1.12", "N -1.62 0.02 -1.12", "N 0.00 1.04 1.65", "Ga -1.58 -1.89 -0.39", "Ga 1.58 -1.89 -0.39"]}, "Bader_charges_and_volumes_in_HSE06": "Mn +1.73 e and 8.4 Å³; F -0.79 e and 7.9 Å³", "elastic_dipole_eV": {"HSE06": [5.6, 8.4, 11.6, 1.7, 0.0, 0.0], "DD-r²SCAN": [6.0, 8.9, 12.4, 1.7, 0.0, 0.0], "r²SCAN": [5.4, 8.3, 11.4, 1.6, 0.0, 0.0]}, "relaxation_volume_Å3": {"HSE06": 6.9, "DD-r²SCAN": 7.0, "r²SCAN": 6.8}, "slopes_of_the_formation_energy": {"meV_per_%_of_biaxial_strain": {"(0 0 1)": {"HSE06": -83, "DD-r²SCAN": -89, "r²SCAN": -84}}, "meV_per_%_of_strain_under_uniaxial_stress": {"[1 0 0]": {"HSE06": -10, "DD-r²SCAN": -11, "r²SCAN": -9}, "[1 1 0], [0 1 0]": {"HSE06": -38, "DD-r²SCAN": -40, "r²SCAN": -38}}}}, {"charge": -1, "net_spin_μB": 4, "structure_in_HSE06": {"point_group_within_0.04_Å": "m", "in_words": "One F lies between the sites, with 1 Mn at 1.81 Å and 2 Ga at 2.04 Å. One Mn has 1 F at 1.81 Å and 4 N at 1.95 to 2.08 Å, and lies on a site of Ga, which in the perfect crystal has 4 neighbours at a mean 1.95 Å. The largest moments, in μB, are 3.64 on Mn.", "nearest_atoms_Å": ["F 0.72 0.42 0.35", "Mn -0.72 -0.42 -0.35", "N -2.32 -1.34 -0.99", "Ga 0.82 2.32 -0.38", "Ga 2.42 -0.45 -0.38", "N -0.86 -0.50 1.73", "N 0.89 -1.48 -1.10", "N -0.83 1.51 -1.10"]}, "Bader_charges_and_volumes_in_HSE06": "F -0.80 e and 8.0 Å³; Mn +1.65 e and 9.1 Å³", "elastic_dipole_eV": {"HSE06": [9.3, 10.6, 14.0, -0.8, -1.4, -1.1], "DD-r²SCAN": [9.8, 11.0, 14.7, -0.8, -1.3, -1.1], "r²SCAN": [8.9, 10.1, 13.9, -0.7, -1.2, -1.0]}, "relaxation_volume_Å3": {"HSE06": 9.1, "DD-r²SCAN": 9.1, "r²SCAN": 8.9}, "relaxation_volume_with_the_Fermi_level_at_the_conduction_band_Å3": {"HSE06": 2.9, "DD-r²SCAN": 3.0, "r²SCAN": 3.2}, "slopes_of_the_formation_energy": {"meV_per_%_of_biaxial_strain": {"(0 0 1)": {"HSE06": -131, "DD-r²SCAN": -137, "r²SCAN": -125}}, "meV_per_%_of_strain_under_uniaxial_stress": {"[1 0 0], [1 1 0]": {"HSE06": -36, "DD-r²SCAN": -37, "r²SCAN": -35}, "[0 1 0]": {"HSE06": -62, "DD-r²SCAN": -63, "r²SCAN": -57}}}}], "levels": [{"transition": "(+1/0)", "above_the_valence_band_eV": {"HSE06": 0.5, "DD-r²SCAN": 0.67, "r²SCAN": 0.43}, "growth_of_its_distance_from_the_valence_band_meV_per_GPa": {"HSE06": 5, "DD-r²SCAN": 3, "r²SCAN": 4}, "growth_of_its_distance_from_the_conduction_band_meV_per_GPa": {"HSE06": 34, "DD-r²SCAN": 35, "r²SCAN": 32}}, {"transition": "(0/-1)", "above_the_valence_band_eV": {"HSE06": 1.1, "DD-r²SCAN": 1.3, "r²SCAN": 1.04}, "growth_of_its_distance_from_the_valence_band_meV_per_GPa": {"HSE06": 14, "DD-r²SCAN": 13, "r²SCAN": 13}, "growth_of_its_distance_from_the_conduction_band_meV_per_GPa": {"HSE06": 25, "DD-r²SCAN": 25, "r²SCAN": 23}}], "agreement_of_the_methods": "Each of the defect's volumes and slopes has 3 methods. Of the 18 that aren't close to zero, they agree on every sign, and their range is a median 8% of the largest size. They agree on the order of the charges' volumes.", "series_in_HSE06": {"hydrostatic_pressure": {"volume_change_%": [-1.5, 0.0, 1.5], "pressure_GPa": [3.09, 0.0, -2.88], "band_gap_eV": [3.341, 3.225, 3.11], "charge_+1": {"change_in_formation_energy_meV": [115, 0, -113], "the_same_at_the_conduction_band_meV": [231, 0, -228], "mean_distance_from_Mn_to_its_1_nearest_F_Å": [1.833, 1.837, 1.84], "mean_distance_from_F_to_its_1_nearest_Mn_Å": [1.833, 1.837, 1.84]}, "charge_0": {"change_in_formation_energy_meV": [130, 0, -126], "mean_distance_from_Mn_to_its_1_nearest_F_Å": [1.81, 1.814, 1.818], "mean_distance_from_F_to_its_1_nearest_Mn_Å": [1.81, 1.814, 1.818]}, "charge_-1": {"change_in_formation_energy_meV": [172, 0, -167], "mean_distance_from_F_to_its_1_nearest_Mn_Å": [1.809, 1.813, 1.816], "mean_distance_from_Mn_to_its_1_nearest_F_Å": [1.809, 1.813, 1.816]}, "(+1/0)_above_the_valence_band_eV": [0.51, 0.496, 0.483], "(0/-1)_above_the_valence_band_eV": [1.142, 1.1, 1.06]}, "biaxial_strain_on_(0 0 1)": {"strain_%": [-2.0, -1.0, 0.0, 1.0, 2.0], "stress_GPa": [-9.77, -4.71, 0.0, 4.37, 8.4], "volume_change_per_unit_strain": 1.52, "band_gap_eV": [3.321, 3.282, 3.225, 3.094, 2.944], "rise_of_the_valence_top_beyond_its_mean_slope_meV": [15, 4, 0, 62, 137], "charge_+1": {"change_in_formation_energy_meV": [316, 157, 0, -97, -186], "the_same_at_the_conduction_band_meV": [412, 214, 0, -228, -467], "mean_distance_from_Mn_to_its_1_nearest_F_Å": [1.825, 1.831, 1.837, 1.842, 1.847], "mean_distance_from_F_to_its_1_nearest_Mn_Å": [1.825, 1.831, 1.837, 1.842, 1.847]}, "charge_0": {"change_in_formation_energy_meV": [160, 82, 0, -86, -176], "mean_distance_from_Mn_to_its_1_nearest_F_Å": [1.804, 1.809, 1.814, 1.82, 1.825], "mean_distance_from_F_to_its_1_nearest_Mn_Å": [1.804, 1.809, 1.814, 1.82, 1.825]}, "charge_-1": {"change_in_formation_energy_meV": [249, 128, 0, -193, -398], "mean_distance_from_F_to_its_1_nearest_Mn_Å": [1.802, 1.807, 1.813, 1.818, 1.823], "mean_distance_from_Mn_to_its_1_nearest_F_Å": [1.802, 1.807, 1.813, 1.818, 1.823]}, "(+1/0)_above_the_valence_band_eV": [0.34, 0.42, 0.496, 0.507, 0.506], "(0/-1)_above_the_valence_band_eV": [1.19, 1.147, 1.1, 0.993, 0.878]}, "uniaxial_stress_along_[1 0 0]_unless_another_is_named": {"strain_%": [-1.0, 0.0, 1.0], "stress_GPa": [-3.15, 0.0, 3.02], "volume_change_per_unit_strain": 0.52, "band_gap_eV": [3.206, 3.225, 3.166], "rise_of_the_valence_top_beyond_its_mean_slope_meV": [39, 0, 36], "charge_+1": {"direction": ["[1 0 0]", null, "[1 1 0]"], "change_in_formation_energy_meV": [80, 0, -23], "the_same_at_the_conduction_band_meV": [61, 0, -82], "mean_distance_from_Mn_to_its_1_nearest_F_Å": [1.836, 1.837, 1.839], "mean_distance_from_F_to_its_1_nearest_Mn_Å": [1.836, 1.837, 1.839]}, "charge_0": {"direction": ["[1 0 0]", null, "[1 1 0]"], "change_in_formation_energy_meV": [9, 0, -38], "mean_distance_from_Mn_to_its_1_nearest_F_Å": [1.813, 1.814, 1.817], "mean_distance_from_F_to_its_1_nearest_Mn_Å": [1.813, 1.814, 1.817]}, "charge_-1": {"direction": ["[1 0 0]", null, "[0 1 0]"], "change_in_formation_energy_meV": [-3, 0, -97], "mean_distance_from_F_to_its_1_nearest_Mn_Å": [1.81, 1.813, 1.813], "mean_distance_from_Mn_to_its_1_nearest_F_Å": [1.81, 1.813, 1.813]}, "(+1/0)_above_the_valence_band_eV": [0.425, 0.496, 0.481], "(0/-1)_above_the_valence_band_eV": [1.089, 1.1, 1.041]}}, "run_times": ["HSE06 relaxation and search for lower states of the perfect supercell, in the DFT code (300 atoms): 44 s on one H100.", "HSE06 relaxation and search for lower states, in the DFT code, 3 runs (301 atoms): 51 to 67 s each on one H100.", "HSE06 relaxations and searches for lower states under strain of the perfect supercell, in the DFT code, 5 runs (300 atoms): 83 to 145 s each on one H200.", "HSE06 relaxations and searches for lower states under strain, in the DFT code, 3 runs (301 atoms): 333 to 434 s each on one H100.", "DD-r²SCAN relaxation and search for lower states of the perfect supercell, in the DFT code (300 atoms): 58 s on one H200.", "DD-r²SCAN relaxation and search for lower states, in the DFT code, 3 runs (301 atoms): 69 to 81 s each on one H100.", "r²SCAN relaxation and search for lower states of the perfect supercell, in the DFT code (300 atoms): 103 s on 32 vCPUs (AMD EPYC).", "r²SCAN relaxation and search for lower states, in the DFT code, 3 runs (301 atoms): 226 to 228 s each on 32 vCPUs (AMD EPYC, AMD EPYC 9755)."]}